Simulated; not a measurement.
{"series": "The size of Sn on a site of Zn in crystals with a gap, at the charge +2", "what_changes": "the host", "about": "These values are gathered from the members' own records, and the series may have further members that aren't given here. A pair of members is compared in the methods that have both. The methods disagree on it if two put it in opposite orders, each by more than any stated margin, and it's otherwise too close to tell if one is within that margin. Signs are counted likewise. A percentage is null where the mean size is within the margin. Agreement between methods doesn't show that they're right.", "quantities": [{"quantity": "the relaxation volume with the Fermi level tied to the conduction band's edge, in Å³", "methods_and_checks": ["Plane-wave PAW DFT, from supercells' stresses, with each method on its own lattice. Against measurements, and as a share of their mean size, HSE06 missed the volumes of 12 dopants in Si, Ge, GaAs and diamond by 20% on average, the pressure shifts of 16 levels in Si, Ge, GaAs and InP by 19%, and the traceless dipoles of 6 defects in Si and diamond by 26%, with every clear sign right. Most of those levels' shifts are largely the band's own. No other host was checked, and so no oxide or nitride."], "members": [{"member": "wurtzite ZnO", "HSE06": 17.3, "DD-r²SCAN": 16.6, "r²SCAN": 16.2, "HSEsol": 16.4}, {"member": "zinc-blende ZnS", "HSE06": 39.2, "DD-r²SCAN": 38.4, "r²SCAN": 38.5}, {"member": "zinc-blende ZnSe", "HSE06": 44.0, "DD-r²SCAN": 43.2, "r²SCAN": 42.8}, {"member": "zinc-blende ZnTe", "HSE06": 60.5, "DD-r²SCAN": 59.4, "r²SCAN": 58.8}], "agreement": {"margin": 0.7, "all methods": {"on_each_member's_sign": {"agree": 4, "disagree": 0}, "on_each_pair's_order": {"agree": 6, "disagree": 0}}, "DD-r²SCAN against HSE06": {"on_each_member's_sign": {"agree": 4, "disagree": 0}, "on_each_pair's_order": {"agree": 6, "disagree": 0}, "mean_difference": -0.85, "mean_absolute_difference_as_percent_of_the_mean_size": 2.1, "mean_absolute_difference_in_changes_between_members_as_percent_of_their_mean_size": 0.9}, "r²SCAN against HSE06": {"on_each_member's_sign": {"agree": 4, "disagree": 0}, "on_each_pair's_order": {"agree": 6, "disagree": 0}, "mean_difference": -1.18, "mean_absolute_difference_as_percent_of_the_mean_size": 2.9, "mean_absolute_difference_in_changes_between_members_as_percent_of_their_mean_size": 2.3}}}]}